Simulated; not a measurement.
{"series": "Adsorption of the compounds MCl4 on hydroxylated MgO(111), with 13.1 bridging OH per nm²", "what_changes": "the central atom M", "about": "These values are gathered from the members' own records, and the series may have further members that aren't given here. A pair of members is compared in the methods that have both. The methods disagree on it if two put it in opposite orders, each by more than any stated margin, and it's otherwise too close to tell if one is within that margin. Signs are counted likewise. A percentage is null where the mean size is within the margin. Agreement between methods doesn't show that they're right.", "quantities": [{"quantity": "adsorption energy, in eV", "methods_and_checks": ["Plane-wave PAW DFT, with one adsorbate in a periodic slab's cell. A learned potential proposed the poses, r²SCAN+rVV10 relaxed the best, and the other functionals took its lowest structure, which they relaxed again on metals and left as it was elsewhere, so another form may be lower in them. Each value is for the lowest structure found in which the adsorbate stays whole, counted from the clean slab and the free adsorbate, and is negative for binding. A member that reacted in every start, or in effect in its lowest structure, is missing. Reactions weren't searched for and no barrier was calculated, so a member with no remark on a lower product may be only metastable too. Members can also differ in their cell, as each one's coverage shows, and unlike surfaces in their slab's thickness and in how fully they're ended."], "members": [{"member": "SiCl4", "note": "1.1 per nm²; Si bonded to the surface's O at 1.68 Å, hydrogen-bonded, with 2 Mg–O bonds of the slab opened; its class is unchecked against measurements", "r²SCAN+rVV10": -0.67, "rev-vdW-DF2": -0.68, "RPBE-D3": -0.8, "HSE06-D3": -1.05, "ωB97M-V": -0.67}, {"member": "TiCl4", "note": "1.1 per nm²; Ti bonded to the surface's O at 1.75 Å, hydrogen-bonded, with 1 O–H bond of the slab opened; its class is unchecked against measurements", "r²SCAN+rVV10": -1.88, "rev-vdW-DF2": -1.72, "RPBE-D3": -1.98, "HSE06-D3": -2.38, "ωB97M-V": -1.93}, {"member": "ZrCl4", "note": "1.1 per nm²; Zr bonded to the surface's O at 2.24 Å, hydrogen-bonded; its class is unchecked against measurements", "r²SCAN+rVV10": -2.56, "rev-vdW-DF2": -2.3, "RPBE-D3": -2.36, "HSE06-D3": -3.01, "ωB97M-V": -2.68}, {"member": "HfCl4", "note": "1.1 per nm²; Hf bonded to the surface's O at 2.21 Å, hydrogen-bonded; its class is unchecked against measurements", "r²SCAN+rVV10": -2.52, "rev-vdW-DF2": -2.24, "RPBE-D3": -2.28, "HSE06-D3": -2.97, "ωB97M-V": -2.65}], "agreement": {"margin": 0.05, "all methods": {"on_each_member's_sign": {"agree": 4, "disagree": 0}, "on_each_pair's_order": {"agree": 5, "disagree": 0, "too_close_to_tell": 1}}, "rev-vdW-DF2 against r²SCAN+rVV10": {"on_each_member's_sign": {"agree": 4, "disagree": 0}, "on_each_pair's_order": {"agree": 5, "disagree": 0, "too_close_to_tell": 1}, "mean_difference": 0.172, "mean_absolute_difference_as_percent_of_the_mean_size": 9.3, "mean_absolute_difference_in_changes_between_members_as_percent_of_their_mean_size": 15.4}, "RPBE-D3 against r²SCAN+rVV10": {"on_each_member's_sign": {"agree": 4, "disagree": 0}, "on_each_pair's_order": {"agree": 5, "disagree": 0, "too_close_to_tell": 1}, "mean_difference": 0.0525, "mean_absolute_difference_as_percent_of_the_mean_size": 8.8, "mean_absolute_difference_in_changes_between_members_as_percent_of_their_mean_size": 22.3}, "HSE06-D3 against r²SCAN+rVV10": {"on_each_member's_sign": {"agree": 4, "disagree": 0}, "on_each_pair's_order": {"agree": 5, "disagree": 0, "too_close_to_tell": 1}, "mean_difference": -0.445, "mean_absolute_difference_as_percent_of_the_mean_size": 23.3, "mean_absolute_difference_in_changes_between_members_as_percent_of_their_mean_size": 5.7}, "ωB97M-V against r²SCAN+rVV10": {"on_each_member's_sign": {"agree": 4, "disagree": 0}, "on_each_pair's_order": {"agree": 5, "disagree": 0, "too_close_to_tell": 1}, "mean_difference": -0.075, "mean_absolute_difference_as_percent_of_the_mean_size": 3.9, "mean_absolute_difference_in_changes_between_members_as_percent_of_their_mean_size": 7.3}}}]}